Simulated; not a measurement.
{"formula": "Ba3PAt2", "space_group": "C2/m", "property": "orbital make-up of the electronic states", "method": {"name": "r²SCAN+rVV10, with Löwdin's projections of the states", "program": "our DFT code", "known_error": "In our tests on 61 crystals, our DFT code and VASP agreed within 0.05 eV on a centre and 1 point on a share nine times in ten, but another choice of orbitals often changes a share by 10 to 60% of itself, and typically moves a centre by 0.1 eV, or by 0.3 for an early metal's d and 0.7 for a metal's p."}, "notes": ["Our DFT code projects the states on free atoms' orbitals, made orthogonal by Löwdin's method, and our own script averages over energy, so counts and shares are approximate.", "A shell's centre is the mean energy of the middle 80% of its filled states, over all its element's atoms, and its marks are the means around their 10% and 90% points. Its count includes its share of the bonds, so a formally empty shell has one too.", "Energies are from the Fermi level, and states are counted down to −17 eV. A shell may have gaps between its marks, so its centre is a mean and needn't be a level. Weight in a distant band can pull a mark far out, and the centre too.", "Densities of states are of both spins, and are converged to about 5%, except beside narrow peaks and in dips. Those at the Fermi level are averaged over about 0.1 eV, so beside a steep edge they take in its tail.", "The rest of the states lies in shells that aren't named, such as most elements' outer s, or in no orbital, as between the atoms. Most metals' empty p shells aren't projected on, so their neighbours' counts and shares take in part of that weight.", "The empty d shell of Ba is projected on for the shares, and not for the counts.", "The d shell of Ba is wide enough to take in part of the neighbours' states, so its weight at the Fermi level can be too high.", "These states are calculated without spin–orbit coupling, which would split At 6p and Ba 5p.", "The remaining notes are on the crystal's structure and ground state.", "Nearly all the compounds of At from which the hull is built are copies of like elements' compounds, so a missing competing phase is likelier than usual.", "Spin–orbit coupling, left out unless a result names it, is strong in At. In our r²SCAN tests it raised four astatides' formation energies by 0.2 eV per At atom, lowered KAtF₄'s by as much, and narrowed the astatides' gaps by up to 0.9 eV."], "values": {"filled_shells": {"Ba 5p": {"electrons_per_atom": 5.9, "centre_eV": -14.86, "lower_mark_eV": -15.1, "upper_mark_eV": -14.7}, "P 3p": {"electrons_per_atom": 5.0, "centre_eV": -2.34, "lower_mark_eV": -2.8, "upper_mark_eV": -2.1}, "At 6p": {"electrons_per_atom": 5.7, "centre_eV": -5.17, "lower_mark_eV": null, "upper_mark_eV": -4.6}}, "states_at_the_fermi_level_per_eV_per_atom": 0.49, "mean_states_per_eV_per_atom_in_ranges_from_the_fermi_level": {"−1.5 to 0 eV": 0.11, "−0.3 to 0 eV": 0.36, "0 to 0.3 eV": 0.57, "0 to 1.5 eV": 0.79}, "shares_at_the_fermi_level_percent": {"Ba 5d": 86, "At 6p": 2, "P 3p": 2, "the rest": 10}, "states_at_the_fermi_level_per_eV_per_atom_of_its_element": {"Ba 5d": 0.83, "P 3p": 0.056, "At 6p": 0.034}}, "structure": {"cell": {"a": 8.385, "b": 14.474, "c": 8.752, "beta": 108.52}, "sites": [["Ba", "4i", 0.298, 0, 0.7951], ["Ba", "8j", 0.2449, 0.317, 0.7866], ["P", "4g", 0, 0.3314, 0], ["At", "2a", 0, 0, 0], ["At", "2d", 0, 0.5, 0.5], ["At", "4h", 0, 0.1537, 0.5]], "relaxed_in": "r²SCAN+rVV10", "starting_structure": "a guess, made by putting other elements into another crystal's structure, with its cell estimated from like compounds, by learned potentials and a fit to DFT's volumes"}, "ground_state": {"method": "r²SCAN+rVV10", "program": "our DFT code", "energy_above_hull_meV_per_atom": 0, "magnetic_order": "none"}, "notes_on_the_results": {"notes": ["Part of At 6p lies far down, among the s bands, which pull its lower mark down to −5.7 eV, so that isn't given as a value.", "Within 1.5 eV of the Fermi level the density of states, per eV and atom and averaged over about 0.1 eV, is highest (1.13) at the upper end of that range. Unaveraged, it is under 0.002, as in a gap or a very light band, from about −1.99 to −0.64 eV."]}, "run_times": {"this_property": ["Our DFT code, r²SCAN+rVV10 single point with density of states, 2 runs (12 atoms, 5×5×5 k-mesh, 800-point k-mesh for the density of states): 2.3 to 2.4 min each on 16 vCPUs (Intel Xeon).", "Of these, the runs added for the analysis of the shells (methods run: r²SCAN+rVV10) used 39 vCPU-minutes.", "Of these, the runs added for the analysis of the Fermi level (methods run: r²SCAN+rVV10) used 36 vCPU-minutes.", "A calculation may also rest on runs that weren't added for it."]}}